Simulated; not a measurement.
{"series": "The size of an interstitial P in crystals with a gap, at the charge 0", "what_changes": "the host", "about": "These values are gathered from the members' own records, and the series may have further members that aren't given here. A pair of members is compared in the methods that have both. The methods disagree on it if two put it in opposite orders, each by more than any stated margin, and it's otherwise too close to tell if one is within that margin. Signs are counted likewise. A percentage is null where the mean size is within the margin. Agreement between methods doesn't show that they're right.", "quantities": [{"quantity": "the relaxation volume, in Å³", "methods_and_checks": ["Plane-wave PAW DFT, from supercells' stresses, with each method on its own lattice. Against measurements, and as a share of their mean size, HSE06 missed the volumes of 12 dopants in Si, Ge, GaAs and diamond by 20% on average, the pressure shifts of 16 levels in Si, Ge, GaAs and InP by 19%, and the traceless dipoles of 6 defects in Si and diamond by 26%, with every clear sign right. Most of those levels' shifts are largely the band's own. No other host was checked, and so no oxide or nitride."], "members": [{"member": "zinc-blende GaP", "HSE06": 21.8, "DD-r²SCAN": 22.1, "r²SCAN": 22.3}, {"member": "zinc-blende InP", "HSE06": 23.1, "DD-r²SCAN": 23.4, "r²SCAN": 23.7}], "agreement": {"margin": 0.7, "all methods": {"on_each_member's_sign": {"agree": 2, "disagree": 0}, "on_each_pair's_order": {"agree": 1, "disagree": 0}}, "DD-r²SCAN against HSE06": {"on_each_member's_sign": {"agree": 2, "disagree": 0}, "on_each_pair's_order": {"agree": 1, "disagree": 0}, "mean_difference": 0.3, "mean_absolute_difference_as_percent_of_the_mean_size": 1.3, "mean_absolute_difference_in_changes_between_members_as_percent_of_their_mean_size": 0.0}, "r²SCAN against HSE06": {"on_each_member's_sign": {"agree": 2, "disagree": 0}, "on_each_pair's_order": {"agree": 1, "disagree": 0}, "mean_difference": 0.55, "mean_absolute_difference_as_percent_of_the_mean_size": 2.4, "mean_absolute_difference_in_changes_between_members_as_percent_of_their_mean_size": 7.7}}}]}